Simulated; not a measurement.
{"series": "Pairs of Sn on a site of Ga with a defect on a site of N in wurtzite GaN, at the charge 0", "what_changes": "the partner", "about": "These values are gathered from the members' own records, and the series may have further members that aren't given here. A pair of members is compared in the methods that have both. The methods disagree on it if two put it in opposite orders, each by more than any stated margin, and it's otherwise too close to tell if one is within that margin. Signs are counted likewise. A percentage is null where the mean size is within the margin. Agreement between methods doesn't show that they're right.", "quantities": [{"quantity": "the relaxation volume, in Å³", "methods_and_checks": ["Plane-wave PAW DFT, from supercells' stresses, with each method on its own lattice. Against measurements, and as a share of their mean size, HSE06 missed the volumes of 12 dopants in Si, Ge, GaAs and diamond by 20% on average, the pressure shifts of 16 levels in Si, Ge, GaAs and InP by 19%, and the traceless dipoles of 6 defects in Si and diamond by 26%, with every clear sign right. Most of those levels' shifts are largely the band's own. No other host was checked, and so no oxide or nitride."], "members": [{"member": "O on a site of N", "HSE06": 9.8, "DD-r²SCAN": 9.7, "r²SCAN": 10.1}, {"member": "a vacancy of N", "HSE06": 4.3, "DD-r²SCAN": 4.1, "r²SCAN": 4.4}], "agreement": {"margin": 0.7, "all methods": {"on_each_member's_sign": {"agree": 2, "disagree": 0}, "on_each_pair's_order": {"agree": 1, "disagree": 0}}, "DD-r²SCAN against HSE06": {"on_each_member's_sign": {"agree": 2, "disagree": 0}, "on_each_pair's_order": {"agree": 1, "disagree": 0}, "mean_difference": -0.15, "mean_absolute_difference_as_percent_of_the_mean_size": 2.1, "mean_absolute_difference_in_changes_between_members_as_percent_of_their_mean_size": 1.8}, "r²SCAN against HSE06": {"on_each_member's_sign": {"agree": 2, "disagree": 0}, "on_each_pair's_order": {"agree": 1, "disagree": 0}, "mean_difference": 0.2, "mean_absolute_difference_as_percent_of_the_mean_size": 2.8, "mean_absolute_difference_in_changes_between_members_as_percent_of_their_mean_size": 3.6}}}]}